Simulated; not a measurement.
{"series": "Ordered monolayers: R–SH → RS* + H*; bare monoclinic ZrO₂(001); 2.48 molecules per nm²", "what_changes": "the tail", "about": "These values are gathered from the members' own records, and the series may have further members that aren't given here. A pair of members is compared in the methods that have both. The methods disagree on it if two put it in opposite orders, each by more than any stated margin, and it's otherwise too close to tell if one is within that margin. Signs are counted likewise. A percentage is null where the mean size is within the margin. Agreement between methods doesn't show that they're right.", "quantities": [{"quantity": "the energy of the equation, per molecule, in eV", "methods_and_checks": ["Plane-wave PAW DFT in VASP 6.6.1, at 0 K with no vibrations. rev-vdW-DF2 relaxed the structures, and r²SCAN+rVV10, optB88-vdW and BEEF-vdW are single points on those. These calculations missed our marks against measured monolayers, as their changes of work function are off by 69 to 87%, mostly too negative, and their energies are unchecked. A second, harder search of 55 random layers found a packing over 0.1 eV lower for 3 of them, by up to 0.3 eV (16%). It moved their changes of work function, which depend strongly on the packing, by about 0.14 eV (12%) on average, and by up to 1.6 eV."], "members": [{"member": "R = butyl", "rev-vdW-DF2": -1.74, "r²SCAN+rVV10": -1.93, "optB88-vdW": -1.91, "BEEF-vdW": -1.32}, {"member": "R = phenyl", "rev-vdW-DF2": -1.7, "r²SCAN+rVV10": -1.92, "optB88-vdW": -1.89, "BEEF-vdW": -1.23}, {"member": "R = octyl", "note": "One of the face's O has moved by 2.2 Å under the layer, and the values include that change of the face.", "rev-vdW-DF2": -1.93, "r²SCAN+rVV10": -2.15, "optB88-vdW": -2.25, "BEEF-vdW": -1.41}, {"member": "R = 1H,1H,2H,2H-perfluorodecyl", "note": "One of the face's O has moved by 1.7 Å under the layer, and the values include that change of the face.", "rev-vdW-DF2": -2.17, "r²SCAN+rVV10": -2.51, "optB88-vdW": -2.7, "BEEF-vdW": -1.99}, {"member": "R = octadecyl", "note": "One of the face's O has moved by 1.7 Å under the layer, and the values include that change of the face.", "rev-vdW-DF2": -2.8, "r²SCAN+rVV10": -3.02, "optB88-vdW": -3.47, "BEEF-vdW": -2.16}], "agreement": {"margin": 0.1, "all methods": {"on_each_member's_sign": {"agree": 5, "disagree": 0}, "on_each_pair's_order": {"agree": 8, "disagree": 0, "too_close_to_tell": 2}}, "r²SCAN+rVV10 against rev-vdW-DF2": {"on_each_member's_sign": {"agree": 5, "disagree": 0}, "on_each_pair's_order": {"agree": 9, "disagree": 0, "too_close_to_tell": 1}, "mean_difference": -0.238, "mean_absolute_difference_as_percent_of_the_mean_size": 11.5, "mean_absolute_difference_in_changes_between_members_as_percent_of_their_mean_size": 11.4}, "optB88-vdW against rev-vdW-DF2": {"on_each_member's_sign": {"agree": 5, "disagree": 0}, "on_each_pair's_order": {"agree": 9, "disagree": 0, "too_close_to_tell": 1}, "mean_difference": -0.376, "mean_absolute_difference_as_percent_of_the_mean_size": 18.2, "mean_absolute_difference_in_changes_between_members_as_percent_of_their_mean_size": 51.0}, "BEEF-vdW against rev-vdW-DF2": {"on_each_member's_sign": {"agree": 5, "disagree": 0}, "on_each_pair's_order": {"agree": 8, "disagree": 0, "too_close_to_tell": 2}, "mean_difference": 0.446, "mean_absolute_difference_as_percent_of_the_mean_size": 21.6, "mean_absolute_difference_in_changes_between_members_as_percent_of_their_mean_size": 38.8}}}, {"quantity": "the change of work function, in eV", "methods_and_checks": ["Plane-wave PAW DFT in VASP 6.6.1, at 0 K with no vibrations. rev-vdW-DF2 relaxed the structures, and r²SCAN+rVV10, optB88-vdW and BEEF-vdW are single points on those. These calculations missed our marks against measured monolayers, as their changes of work function are off by 69 to 87%, mostly too negative, and their energies are unchecked. A second, harder search of 55 random layers found a packing over 0.1 eV lower for 3 of them, by up to 0.3 eV (16%). It moved their changes of work function, which depend strongly on the packing, by about 0.14 eV (12%) on average, and by up to 1.6 eV."], "members": [{"member": "R = butyl", "rev-vdW-DF2": -1.08, "r²SCAN+rVV10": -1.08, "optB88-vdW": -1.08, "BEEF-vdW": -1.03}, {"member": "R = phenyl", "rev-vdW-DF2": -1.08, "r²SCAN+rVV10": -1.07, "optB88-vdW": -1.08, "BEEF-vdW": -1.02}, {"member": "R = octyl", "note": "One of the face's O has moved by 2.2 Å under the layer, and the values include that change of the face.", "rev-vdW-DF2": -1.02, "r²SCAN+rVV10": -1.0, "optB88-vdW": -1.01, "BEEF-vdW": -0.96}, {"member": "R = 1H,1H,2H,2H-perfluorodecyl", "note": "One of the face's O has moved by 1.7 Å under the layer, and the values include that change of the face.", "rev-vdW-DF2": 0.02, "r²SCAN+rVV10": 0.04, "optB88-vdW": 0.03, "BEEF-vdW": 0.08}, {"member": "R = octadecyl", "note": "One of the face's O has moved by 1.7 Å under the layer, and the values include that change of the face.", "rev-vdW-DF2": -0.93, "r²SCAN+rVV10": -0.92, "optB88-vdW": -0.93, "BEEF-vdW": -0.88}], "agreement": {"margin": 0.3, "all methods": {"on_each_member's_sign": {"agree": 4, "disagree": 0, "too_close_to_tell": 1}, "on_each_pair's_order": {"agree": 4, "disagree": 0, "too_close_to_tell": 6}}, "r²SCAN+rVV10 against rev-vdW-DF2": {"on_each_member's_sign": {"agree": 4, "disagree": 0, "too_close_to_tell": 1}, "on_each_pair's_order": {"agree": 4, "disagree": 0, "too_close_to_tell": 6}, "mean_difference": 0.012, "mean_absolute_difference_as_percent_of_the_mean_size": 1.5, "mean_absolute_difference_in_changes_between_members_as_percent_of_their_mean_size": 2.1}, "optB88-vdW against rev-vdW-DF2": {"on_each_member's_sign": {"agree": 4, "disagree": 0, "too_close_to_tell": 1}, "on_each_pair's_order": {"agree": 4, "disagree": 0, "too_close_to_tell": 6}, "mean_difference": 0.004, "mean_absolute_difference_as_percent_of_the_mean_size": 0.5, "mean_absolute_difference_in_changes_between_members_as_percent_of_their_mean_size": 1.3}, "BEEF-vdW against rev-vdW-DF2": {"on_each_member's_sign": {"agree": 4, "disagree": 0, "too_close_to_tell": 1}, "on_each_pair's_order": {"agree": 4, "disagree": 0, "too_close_to_tell": 6}, "mean_difference": 0.056, "mean_absolute_difference_as_percent_of_the_mean_size": 6.8, "mean_absolute_difference_in_changes_between_members_as_percent_of_their_mean_size": 1.3}}}]}